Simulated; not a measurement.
{"formula": "V15Al", "space_group": "Pm-3m", "property": "Bader charges", "method": {"name": "r²SCAN, with Bader's analysis of the density", "program": "our DFT code", "known_error": "In our tests on over 100 crystals, our DFT code's and VASP's mean charges of an element differed by 0.01 e in the median, and by about 0.3 e at most, in perchlorates, where our DFT code's match a calculation with all the electrons."}, "notes": ["Sites are numbered by element in the order of the structure's list, and are given only where an element's atoms differ by 0.05 e or more.", "A Bader charge is not an oxidation state: in a salt it's usually smaller, and in an alloy it also counts how the atoms share the space.", "Our own script averages the atoms' charges, and gives any maximum of the density on a bond between two like atoms of a non-metal or metalloid to those atoms.", "Electrons between the atoms, as in an electride, count as an atom's unless the density has a maximum there."], "caution": "The crystal's structure or ground state is in some doubt; see the notes after the results.", "values": {"mean_charges_e": {"V": 0.03, "Al": -0.5}, "charges_of_unlike_sites_e": {"V1": -0.05, "V2": 0.09, "V3": 0.04, "V4": 0.02}, "mean_basin_volumes_Å3": {"V": 13.4, "Al": 15.9}}, "structure": {"cell": {"a": 6.005}, "sites": [["V", "1a", 0, 0, 0], ["V", "3c", 0, 0.5, 0.5], ["V", "3d", 0.5, 0, 0], ["V", "8g", 0.2435, 0.2435, 0.2435], ["Al", "1b", 0.5, 0.5, 0.5]], "relaxed_in": "r²SCAN", "starting_structure": "a guess, made by putting other elements into another crystal's structure, and relaxing or resizing it with learned potentials"}, "ground_state": {"method": "r²SCAN", "program": "our DFT code", "energy_above_hull_meV_per_atom": 17, "magnetic_order": "antiferromagnetic", "kind_of_order_is_decided_in_this_method": false}, "notes_on_the_results": {"notes": ["The remaining notes are on the crystal's structure and ground state.", "The magnetic order is undecided, since the lowest states are too close to rank with confidence. DFT often gives a metal weak moments that the real one lacks, so this one's may not be real.", "In its magnetic order, a distortion strains the crystal by up to 0.8% and shifts atoms by up to 0.02 Å, which is averaged out in the structure that is given."]}, "run_times": {"this_property": ["Our DFT code, r²SCAN single point with Bader charges (32 atoms, 8×8×8 k-mesh, spin-polarised): 3.4 min on 16 vCPUs (AMD EPYC)."]}}